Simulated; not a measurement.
{"formula": "Y3Rh7Pd2", "space_group": "R-3m", "property": "Bader charges", "method": {"name": "r²SCAN, with Bader's analysis of the density", "program": "our DFT code", "known_error": "In our tests on over 100 crystals, our DFT code's and VASP's mean charges of an element differed by 0.01 e in the median, and by about 0.3 e at most, in perchlorates, where our DFT code's match a calculation with all the electrons."}, "notes": ["Sites are numbered by element in the order of the structure's list, and are given only where an element's atoms differ by 0.05 e or more.", "A Bader charge is not an oxidation state: in a salt it's usually smaller, and in an alloy it also counts how the atoms share the space.", "Our own script averages the atoms' charges, and gives any maximum of the density on a bond between two like atoms of a non-metal or metalloid to those atoms.", "Electrons between the atoms, as in an electride, count as an atom's unless the density has a maximum there."], "structure": {"cell": {"a": 5.234, "c": 26.204}, "sites": [["Y", "3a", 0, 0, 0], ["Y", "6c", 0, 0, 0.1394], ["Rh", "3b", 0, 0, 0.5], ["Rh", "18h", 0.1654, 0.8346, 0.2488], ["Pd", "6c", 0, 0, 0.3333]], "relaxed_in": "r²SCAN", "starting_structure": "a guess, made by putting other elements into a known structure and scaling its cell"}, "values": {"mean_charges_e": {"Y": 1.76, "Rh": -0.62, "Pd": -0.47}, "charges_of_unlike_sites_e": {"Y1": 1.85, "Y2": 1.71, "Rh1": -0.74, "Rh2": -0.6}, "mean_basin_volumes_Å3": {"Y": 14.7, "Rh": 18.4, "Pd": 17.4}}, "ground_state": {"method": "r²SCAN", "program": "our DFT code", "energy_above_hull_meV_per_atom": 29, "magnetic_order": "none"}, "run_times": {"this_property": ["Our DFT code, r²SCAN single point with Bader charges (12 atoms, 500 k-points): 51 s on 4 vCPUs (Intel Xeon)."]}}